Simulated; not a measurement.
{"series": "Local modes of B_Al–v_N in wurtzite AlN, by charge", "what_changes": "the charge", "about": "These values are gathered from the members' own records, and the series may have further members that aren't given here. A pair of members is compared in the methods that have both. The methods disagree on it if two put it in opposite orders, each by more than any stated margin, and it's otherwise too close to tell if one is within that margin. Signs are counted likewise. A percentage is null where the mean size is within the margin. Agreement between methods doesn't show that they're right.", "quantities": [{"quantity": "the harmonic wavenumber of the highest local vibrational mode of the defect's light atoms and their neighbours, in cm⁻¹", "methods_and_checks": ["Plane-wave PAW DFT in VASP, by finite displacements, in cells of 64 to 224 sites. Each method relaxes the defect itself, on one fixed lattice. A mode counts as local only outside the host's phonon bands, so a defect with none may still vibrate faster than one whose mode lies in a gap between them. Another method's value is for the mode that is highest in r²SCAN, though it may not be that method's own highest. It's r²SCAN's value times their ratio, which may be from a smaller cell or fewer k-points. A small v is a vacancy. For modes of heavier atoms, r²SCAN passed a check against 45 measured lines in semiconductors, with none in an oxide. It found no mode for one. Its harmonic values of the rest were 2.0% off on average and 9% at worst, and its changes between defects in one host were 8% off, with the right sign in 269 of the 270 that were over 3%. HSE06 was about 2% off, and PBEsol and RPBE 3 to 4% too low."], "members": [{"member": "-1", "note": "In r²SCAN it lies in the gap between the host's phonon bands, from 577 to 623 cm⁻¹. It's mostly a motion of the atoms about the light ones.", "r²SCAN": 596.0, "HSE06": 595.0, "PBEsol": 585.0, "RPBE": 590.0}, {"member": "0", "note": "In r²SCAN no such mode was found."}, {"member": "+1", "note": "In r²SCAN it lies 6% above the host's phonon bands, but so near them that the longest longitudinal optical waves, which the cell lacks, may reach it. The light atom with the largest share is B (57%), which is nearest to N at 1.53 Å and N at 1.53 Å.", "r²SCAN": 950.0, "HSE06": 978.0, "PBEsol": 966.0, "RPBE": 964.0}, {"member": "+2", "note": "In r²SCAN it lies 7% above the host's phonon bands. The light atom with the largest share is B (58%), which is nearest to N at 1.53 Å and N at 1.53 Å.", "r²SCAN": 961.0, "HSE06": 988.0, "PBEsol": 977.0, "RPBE": 975.0}, {"member": "+3", "note": "In r²SCAN it lies 9% above the host's phonon bands. The light atom with the largest share is B (58%), which is nearest to N at 1.52 Å and N at 1.53 Å.", "r²SCAN": 977.0, "HSE06": 1005.0, "PBEsol": 993.0, "RPBE": 990.0}], "agreement": {"margin": 10.0, "all methods": {"on_each_member's_sign": {"agree": 4, "disagree": 0}, "on_each_pair's_order": {"agree": 5, "disagree": 0, "too_close_to_tell": 1}}, "HSE06 against r²SCAN": {"on_each_member's_sign": {"agree": 4, "disagree": 0}, "on_each_pair's_order": {"agree": 5, "disagree": 0, "too_close_to_tell": 1}, "mean_difference": 20.5, "mean_absolute_difference_as_percent_of_the_mean_size": 2.4, "mean_absolute_difference_in_changes_between_members_as_percent_of_their_mean_size": 7.6}, "PBEsol against r²SCAN": {"on_each_member's_sign": {"agree": 4, "disagree": 0}, "on_each_pair's_order": {"agree": 6, "disagree": 0}, "mean_difference": 9.25, "mean_absolute_difference_as_percent_of_the_mean_size": 1.7, "mean_absolute_difference_in_changes_between_members_as_percent_of_their_mean_size": 7.0}, "RPBE against r²SCAN": {"on_each_member's_sign": {"agree": 4, "disagree": 0}, "on_each_pair's_order": {"agree": 6, "disagree": 0}, "mean_difference": 8.75, "mean_absolute_difference_as_percent_of_the_mean_size": 1.3, "mean_absolute_difference_in_changes_between_members_as_percent_of_their_mean_size": 5.3}}}]}